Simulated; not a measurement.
{"formula": "Ti5GeSb3", "space_group": "P6_3/mcm", "property": "Bader charges", "method": {"name": "r²SCAN, with Bader's analysis of the density", "program": "our DFT code", "known_error": "In our tests on over 100 crystals, our DFT code's and VASP's mean charges of an element differed by 0.01 e in the median, and by about 0.3 e at most, in perchlorates, where our DFT code's match a calculation with all the electrons."}, "notes": ["Sites are numbered by element in the order of the structure's list, and are given only where an element's atoms differ by 0.05 e or more.", "A Bader charge is not an oxidation state: in a salt it's usually smaller, and in an alloy it also counts how the atoms share the space.", "Our own script averages the atoms' charges, and gives any maximum of the density on a bond between two like atoms of a non-metal or metalloid to those atoms.", "Electrons between the atoms, as in an electride, count as an atom's unless the density has a maximum there.", "The values leave out spin–orbit coupling."], "values": {"mean_charges_e": {"Ti": 1.12, "Ge": -1.2, "Sb": -1.46}, "charges_of_unlike_sites_e": {"Ti1": 0.99, "Ti2": 1.2}, "mean_basin_volumes_Å3": {"Ti": 11.7, "Ge": 19.9, "Sb": 27.6}}, "structure": {"cell": {"a": 8.216, "c": 5.517}, "sites": [["Ti", "4d", "1/3", "2/3", 0], ["Ti", "6g", 0.2655, 0, 0.25], ["Ge", "2b", 0, 0, 0], ["Sb", "6g", 0.6062, 0, 0.25]], "relaxed_in": "r²SCAN", "starting_structure": "a guess, made by putting other elements into another crystal's structure, and relaxing or resizing it with learned potentials"}, "ground_state": {"method": "r²SCAN", "program": "our DFT code", "energy_above_hull_meV_per_atom": 0, "magnetic_order": "none"}, "run_times": {"this_property": ["Our DFT code, r²SCAN single point with Bader charges (18 atoms, 324 k-points): 57 s on 4 vCPUs (Intel Xeon)."]}}